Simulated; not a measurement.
{"material": "Pm-3m HoRh(111) on P4/nmm BaHfN₂(001)", "family": "metals on semiconductors and insulators", "design": {"substrate": "BaHfN2", "film": "HoRh", "fit": 1}, "method": "One abrupt interface between two stoichiometric slabs in vacuum, at 0 K, with the film strained to the substrate. Indices are on the axes of each space group's standard setting. Each crystal was relaxed beforehand in r²SCAN+rVV10 in VASP. The learned potential PET-MAD ranked its faces and endings, and with D3 chose the arrangement, and but for magnetic metals and some other magnets set the film's thinning and inner displacements and each slab's far face, which DFT holds as they are. r²SCAN+rVV10 in our DFT code (PAW, 480 eV, dipole correction) relaxed up to 6 Å on each side of the interface, and the same atoms of each slab alone, for up to three pairs of endings. The values are those of the pair with the highest work of separation less the cost of its two cuts, which is the potential's less what the bare slabs gain in DFT. Band edges are those of the unstrained bulk crystals in HSE06, plus any spin–orbit shift from r²SCAN in VASP, lined up by the atoms' potentials in each slab's middle, and followed to the interface along any field there.", "check_against_measurements": {"summary": "The barriers were compared with published measurements on 249 pairs, whatever face was measured and with a pair's two barriers related by its measured gap, and were 0.45 eV off for electrons and 0.53 for holes (root mean square), with the largest misses on wide gaps. Their differences between two substrates under one metal beat predicting none, though for electrons only narrowly without the gaps of over 5 eV, but those between two metals on one substrate didn't: they were 0.44 eV off against 0.38, though 70% of those measured at 0.2 eV or more had the right sign. The works were compared with those of 62 pairs, mostly from liquid drops on ceramics or glass and then raised by 28% (the median by which the solid metals' calculated surface energies exceed their liquids' measured surface tensions), and were 0.76 J/m² too high on average, most of all on nitrides, SiC and diamond, and their differences were worse than predicting none (1.04 against 0.54 J/m²). The dipole is unchecked. Where two metals' barriers were calculated to differ by 0.65 eV or more, the measured difference was typically a third of that, so a ranking of metals is the calculation's, and may not hold in real contacts. The 25 electron barriers that were calculated at 0.6 eV or less, with 1.5 eV or more for holes, were 0.5 eV too low on average. About a fifth of the library was added after this comparison: most of its magnets, ordered alloys and semimetals, every crystal of over 24 atoms, and those with Pr, Nd or a noble gas. Eleven electron barriers with those metals, seven of them Cr's, were then 0.77 eV off, or 0.43 without Cr on BN, which was 2.2 eV too low. Three more were stopped unfinished.", "properties": {"electron barrier": {"bar": "missed, with an error in a change of substrate of 0.63 eV, against a bar of 0.40 and 1.31 for predicting no change", "least_change_taken_as_resolved": "0.65 eV"}, "hole barrier": {"bar": "missed, with an error in a change of substrate of 0.80 eV, against a bar of 0.40 and 1.71 for predicting no change", "least_change_taken_as_resolved": "0.8 eV"}}, "failed": {"a barrier's change between two metals on one substrate": "an error of 0.44 eV, against a bar of 0.40 and 0.38 for predicting no change", "work of separation": "an error in a change of 1.04 J/m², against a bar of 0.45 and 0.54 for predicting no change"}}, "known_limit": "Against measurements of liquid metals on crystals with a gap, this method's works of separation did worse than predicting no change. They are those of ideal, clean faces, and can be many times the measured ones, above all on diamond, SiC and nitrides. Where our DFT code holds a lanthanide's 4f shell in the core, it uses pslibrary's PAW files with an added f projector. That projector was set by agreement with VASP, so a repeat in VASP isn't wholly independent.", "warnings": ["The 4f electrons of Ho are held in the core, as for a trivalent atom, by pslibrary's PAW files with an added f projector that was set by agreement with VASP.", "Nothing tests how far the two crystals would react in time, or whether this interface could be grown. Other faces, endings or oxygen contents can give very different values."], "caution": "Some of these results are doubtful; see the notes after them.", "substrate": {"formula": "BaHfN2", "space_group": "P4/nmm", "lattice_lengths_A": [4.123, 4.123, 8.356], "face": "(001)", "cells_in_the_ending": 1, "outer_planes_before_relaxing": "BaN, Hf at 2.2 Å, N₂ at 2.9 Å", "on_the_relaxed_bare_face": "each element's outermost atom lies at a depth of 0.0 Å for Ba, 0.3 Å for N and 2.2 Å for Hf", "hse06_gap_eV": 2.14, "r2scan_rvv10_gap_without_spin_orbit_coupling_eV": 1.6, "spin_orbit_coupling_included": true, "bare_ionisation_energy_eV": 2.52, "bare_electron_affinity_eV": 0.37}, "film": {"formula": "HoRh", "space_group": "Pm-3m", "lattice_lengths_A": [3.374, 3.374, 3.374], "face": "(111)", "cells_in_the_ending": 1, "outer_planes_before_relaxing": "Rh, Ho at 1.0 Å, Rh at 1.9 Å, Ho at 2.9 Å", "on_the_relaxed_bare_face": "each element's outermost atom lies at a depth of 0.0 Å for Rh and 0.4 Å for Ho", "note": "The lattice lengths are the unstrained crystal's, and the bare levels the strained film's.", "bare_work_function_eV": 4.03}, "fit": "5 cells of HoRh(111) on 6 of BaHfN₂(001), with [1-21] along [100], in 102.0 Å² and 204 atoms; the film is strained by +3.7% and −0.2% in the plane and −1.5% along its normal", "values": {"electron_barrier_eV": 0.66, "hole_barrier_eV": 1.48, "work_of_separation_J_per_m2": 1.64, "shortest_distance_across_A": 2.05, "interface_dipole_eV": 3.0}, "standard_errors": {}, "definitions": {"electron_barrier_eV": "The substrate's conduction edge less the Fermi level.", "hole_barrier_eV": "The Fermi level less the substrate's valence edge.", "work_of_separation_J_per_m2": "The energy to part the interface into two relaxed slabs, with the film still strained.", "shortest_distance_across_A": "The shortest distance between an atom of the substrate and one of the film.", "interface_dipole_eV": "How far joining raises the film's levels against the substrate's, from where a common vacuum level puts them."}, "search": ["the learned potential PET-MAD, with D3's dispersion, relaxed 32 placings of 2 pairs of endings, and has a work of separation of 1.56 J/m² for this one", "BaHfN₂ ends, before relaxing and in one cell of its face, in BaN, Hf at 2.2 Å, N₂ at 2.9 Å", "HoRh ends, before relaxing and in one cell of its face, in Rh, Ho at 1.0 Å, Rh at 1.9 Å, Ho at 2.9 Å", "the potential has no spin, and was given Y in place of Ho"], "other_endings": ["in the same DFT with HoRh ending in Ho, Rh at 1.0 Å, Ho at 1.9 Å, Rh at 2.9 Å, which ranks 0.28 J/m² behind: electron barrier 0.20 eV, hole barrier 1.94 eV, dipole +2.24 eV and work of separation 1.36 J/m², with a bare work function of 2.82 eV for HoRh and Ho–N nearest across (its joined cell's furthest atom, of Ho, moved 0.76 Å; less sure, for charge in r²SCAN's own bands)"], "bonding": "shortest distance across 2.05 Å (Rh–N, the film's atom first); contacts within 1.17 times their covalent radii and 0.7 Å of both atoms' shortest: Rh–N 2.9 per nm² at 2.05–2.10 Å, Ho–N 2.9 per nm² at 2.35–2.47 Å, Rh–Ba 3.9 per nm² at 2.69–3.69 Å, Ho–Ba 2.0 per nm² at 3.55 Å", "structure": {"cell_A": [[-8.246, 0.0, 0.0], [-4.123, -12.368, 0.0], [0.0, 0.0, 50.4]], "symbols": "Ba N Hf N N Hf N Ba Ba N Hf N N Hf N Ba Ba N Hf N N Hf N Ba Ba N Hf N N Hf N Ba Ba N Hf N N Hf N Ba Ba N Hf N N Hf N Ba Ba N Hf N N Hf N Ba Ba N Hf N N Hf N Ba Ba N Hf N N Hf N Ba Ba N Hf N N Hf N Ba Ba N Hf N N Hf N Ba Ba N Hf N N Hf N Ba Ba N Hf N N Hf N Ba Ba N Hf N N Hf N Ba Ba N Hf N N Hf N Ba Ba N Hf N N Hf N Ba Ba N Hf N N Hf N Ba Ba N Hf N N Hf N Ba Ho Rh Ho Rh Ho Rh Ho Rh Ho Rh Ho Rh Ho Rh Ho Rh Ho Rh Ho Rh Ho Rh Ho Rh Ho Rh Ho Rh Ho Rh Ho Rh Ho Rh Ho Rh Ho Rh Ho Rh Ho Rh Ho Rh Ho Rh Ho Rh Ho Rh Ho Rh Ho Rh Ho Rh Ho Rh Ho Rh", "substrate_atoms": 144, "positions_from_the_learned_potential_A": [[-8.24, -6.19, 7.66], [-6.19, -8.25, 8.01], [-6.18, -8.25, 9.97], [-8.25, -8.25, 10.69], [-6.18, -6.19, 10.69], [-8.24, -6.18, 11.4], [-8.25, -6.18, 13.38], [-6.18, -8.25, 13.6], [-8.25, -6.18, 16.13], [-6.18, -8.25, 16.35], [-6.18, -8.25, 18.33], [-8.25, -8.25, 19.04], [-6.18, -6.18, 19.04], [-8.25, -6.18, 19.76], [-8.25, -6.18, 21.74], [-6.18, -8.25, 21.96], [-8.25, -6.18, 24.49], [-6.18, -8.25, 24.7], [-6.18, -8.22, 26.67], [-8.24, -8.24, 27.39], [-6.2, -6.17, 27.47], [-8.29, -6.2, 28.16], [-8.38, -6.32, 30.16], [-6.24, -8.12, 30.17], [-8.24, -2.07, 7.66], [-6.19, -4.13, 8.01], [-6.18, -4.13, 9.97], [-8.25, -4.12, 10.69], [-6.18, -2.06, 10.69], [-8.24, -2.06, 11.4], [-8.25, -2.06, 13.38], [-6.18, -4.12, 13.6], [-8.25, -2.06, 16.13], [-6.18, -4.12, 16.35], [-6.18, -4.12, 18.33], [-8.25, -4.12, 19.04], [-6.18, -2.06, 19.04], [-8.25, -2.06, 19.76], [-8.25, -2.06, 21.74], [-6.18, -4.12, 21.96], [-8.25, -2.06, 24.49], [-6.18, -4.12, 24.7], [-6.2, -4.12, 26.69], [-8.25, -4.12, 27.5], [-6.2, -2.06, 27.46], [-8.27, -2.06, 28.2], [-8.27, -2.06, 30.21], [-6.1, -4.11, 30.14], [-4.12, -6.19, 7.66], [-10.31, -8.25, 8.01], [-10.31, -8.25, 9.97], [-4.12, -8.25, 10.69], [-10.31, -6.19, 10.69], [-4.12, -6.18, 11.4], [-4.12, -6.18, 13.38], [-10.31, -8.25, 13.6], [-4.12, -6.18, 16.13], [-10.31, -8.25, 16.35], [-10.31, -8.25, 18.33], [-4.12, -8.25, 19.04], [-2.06, -6.18, 19.04], [-4.12, -6.18, 19.76], [-4.12, -6.18, 21.74], [-10.31, -8.25, 21.96], [-4.12, -6.18, 24.49], [-10.31, -8.25, 24.7], [-10.31, -8.26, 26.67], [-4.12, -8.24, 27.39], [-10.29, -6.19, 27.34], [-4.09, -6.17, 28.08], [-4.02, -6.2, 30.02], [-10.37, -8.38, 30.19], [-4.12, -2.07, 7.66], [-2.07, -4.13, 8.01], [-2.06, -4.13, 9.97], [-4.12, -4.12, 10.69], [-2.06, -2.06, 10.69], [-4.12, -2.06, 11.4], [-4.12, -2.06, 13.38], [-2.06, -4.12, 13.6], [-4.12, -2.06, 16.13], [-2.06, -4.12, 16.35], [-2.06, -4.12, 18.33], [-4.12, -4.12, 19.04], [-2.06, -2.06, 19.04], [-4.12, -2.06, 19.76], [-4.12, -2.06, 21.74], [-2.06, -4.12, 21.96], [-4.12, -2.06, 24.49], [-2.06, -4.12, 24.7], [-2.04, -4.12, 26.68], [-4.12, -4.11, 27.35], [-2.02, -2.06, 27.37], [-4.07, -2.06, 28.08], [-4.02, -2.05, 30.02], [-2.0, -4.21, 30.47], [-8.24, -10.31, 7.66], [-2.07, -0.01, 8.01], [-2.06, -0.0, 9.97], [-4.12, -0.0, 10.69], [-6.18, -10.31, 10.69], [-8.24, -10.31, 11.4], [-8.25, -10.31, 13.38], [-2.06, 0.0, 13.6], [-8.25, -10.31, 16.13], [-2.06, 0.0, 16.35], [-2.06, 0.0, 18.33], [-4.12, 0.0, 19.04], [-6.18, -10.31, 19.04], [-8.25, -10.31, 19.76], [-8.25, -10.31, 21.74], [-2.06, 0.0, 21.96], [-8.25, -10.31, 24.49], [-2.06, 0.0, 24.7], [-6.17, -12.37, 26.68], [-4.12, -0.0, 27.35], [-6.17, -10.29, 27.35], [-8.21, -10.31, 28.08], [-8.15, -10.28, 30.03], [-6.12, -12.28, 30.47], [-4.12, -10.31, 7.66], [-6.19, -0.01, 8.01], [-6.18, -0.0, 9.97], [-8.25, -0.0, 10.69], [-10.31, -10.31, 10.69], [-4.12, -10.31, 11.4], [-4.12, -10.31, 13.38], [-6.18, 0.0, 13.6], [-4.12, -10.31, 16.13], [-6.18, 0.0, 16.35], [-6.18, 0.0, 18.33], [0.0, 0.0, 19.04], [-10.31, -10.31, 19.04], [-4.12, -10.31, 19.76], [-4.12, -10.31, 21.74], [-6.18, 0.0, 21.96], [-4.12, -10.31, 24.49], [-6.18, 0.0, 24.7], [-6.2, -0.0, 26.69], [-4.13, -12.36, 27.5], [-10.32, -10.31, 27.47], [-4.16, -10.28, 28.16], [-4.26, -10.16, 30.16], [-6.11, -0.01, 30.15], [-5.74, -11.94, 42.74], [-8.44, -11.95, 41.72], [-2.95, -2.05, 40.82], [-5.69, -11.95, 39.93], [-8.43, -11.94, 38.88], [-2.93, -2.05, 37.94], [-5.7, -11.9, 36.94], [-8.38, -11.96, 36.07], [-2.75, -2.05, 34.92], [-5.56, -11.96, 34.07], [-8.36, -12.03, 33.3], [-4.07, -2.05, 32.03], [-5.74, -2.05, 42.74], [-8.44, -2.05, 41.72], [-7.07, -4.52, 40.82], [-5.69, -2.05, 39.93], [-8.43, -2.05, 38.88], [-7.05, -4.52, 37.94], [-5.63, -2.05, 36.94], [-8.41, -2.06, 36.0], [-7.08, -4.52, 35.16], [-5.79, -2.06, 34.12], [-8.22, -2.06, 32.61], [-6.89, -4.71, 32.61], [-5.74, -7.0, 42.74], [-8.44, -7.0, 41.72], [-7.07, -9.47, 40.82], [-5.69, -7.0, 39.93], [-8.43, -7.0, 38.88], [-7.05, -9.47, 37.94], [-5.68, -7.05, 36.9], [-8.48, -7.03, 35.91], [-7.1, -9.38, 34.81], [-5.85, -7.05, 34.02], [-8.5, -6.85, 32.63], [-8.27, -9.76, 32.0], [-1.62, -4.52, 42.74], [-4.32, -4.52, 41.72], [-2.95, -7.0, 40.82], [-1.57, -4.52, 39.93], [-4.31, -4.52, 38.88], [-2.93, -7.0, 37.94], [-1.58, -4.57, 36.93], [-4.26, -4.51, 36.07], [-2.97, -7.09, 34.79], [-9.67, -4.52, 34.07], [-4.22, -4.44, 33.3], [-4.17, -6.71, 32.0], [-9.86, -9.47, 42.74], [-4.32, -9.47, 41.72], [-11.19, -11.94, 40.82], [-9.81, -9.47, 39.93], [-4.31, -9.47, 38.88], [-11.17, -11.94, 37.94], [-9.81, -9.42, 36.89], [-4.36, -9.44, 35.9], [-11.21, -11.96, 35.16], [-9.98, -9.44, 34.01], [-4.41, -9.62, 32.64], [-11.05, -11.77, 32.61]], "relaxed_positions_A": [[-8.24, -6.19, 7.66], [-6.19, -8.25, 8.01], [-6.18, -8.25, 9.97], [-8.25, -8.25, 10.69], [-6.18, -6.19, 10.69], [-8.24, -6.18, 11.4], [-8.25, -6.18, 13.38], [-6.18, -8.25, 13.6], [-8.25, -6.18, 16.13], [-6.18, -8.25, 16.35], [-6.18, -8.25, 18.33], [-8.25, -8.25, 19.04], [-6.18, -6.18, 19.04], [-8.25, -6.18, 19.76], [-8.25, -6.18, 21.74], [-6.18, -8.25, 21.96], [-8.25, -6.18, 24.49], [-6.18, -8.25, 24.7], [-6.19, -8.23, 26.67], [-8.25, -8.24, 27.37], [-6.21, -6.18, 27.44], [-8.29, -6.2, 28.16], [-8.38, -6.33, 30.16], [-6.25, -8.17, 30.18], [-8.24, -2.07, 7.66], [-6.19, -4.13, 8.01], [-6.18, -4.13, 9.97], [-8.25, -4.12, 10.69], [-6.18, -2.06, 10.69], [-8.24, -2.06, 11.4], [-8.25, -2.06, 13.38], [-6.18, -4.12, 13.6], [-8.25, -2.06, 16.13], [-6.18, -4.12, 16.35], [-6.18, -4.12, 18.33], [-8.25, -4.12, 19.04], [-6.18, -2.06, 19.04], [-8.25, -2.06, 19.76], [-8.25, -2.06, 21.74], [-6.18, -4.12, 21.96], [-8.25, -2.06, 24.49], [-6.18, -4.12, 24.7], [-6.2, -4.12, 26.69], [-8.25, -4.12, 27.49], [-6.21, -2.06, 27.43], [-8.27, -2.06, 28.2], [-8.26, -2.06, 30.22], [-6.12, -4.14, 30.13], [-4.12, -6.19, 7.66], [-10.31, -8.25, 8.01], [-10.31, -8.25, 9.97], [-4.12, -8.25, 10.69], [-10.31, -6.19, 10.69], [-4.12, -6.18, 11.4], [-4.12, -6.18, 13.38], [-10.31, -8.25, 13.6], [-4.12, -6.18, 16.13], [-10.31, -8.25, 16.35], [-10.31, -8.25, 18.33], [-4.12, -8.25, 19.04], [-2.06, -6.18, 19.04], [-4.12, -6.18, 19.76], [-4.12, -6.18, 21.74], [-10.31, -8.25, 21.96], [-4.12, -6.18, 24.49], [-10.31, -8.25, 24.7], [-10.31, -8.26, 26.67], [-4.13, -8.25, 27.37], [-10.29, -6.19, 27.34], [-4.1, -6.19, 28.07], [-4.03, -6.21, 30.02], [-10.37, -8.32, 30.2], [-4.12, -2.07, 7.66], [-2.07, -4.13, 8.01], [-2.06, -4.13, 9.97], [-4.12, -4.12, 10.69], [-2.06, -2.06, 10.69], [-4.12, -2.06, 11.4], [-4.12, -2.06, 13.38], [-2.06, -4.12, 13.6], [-4.12, -2.06, 16.13], [-2.06, -4.12, 16.35], [-2.06, -4.12, 18.33], [-4.12, -4.12, 19.04], [-2.06, -2.06, 19.04], [-4.12, -2.06, 19.76], [-4.12, -2.06, 21.74], [-2.06, -4.12, 21.96], [-4.12, -2.06, 24.49], [-2.06, -4.12, 24.7], [-2.05, -4.12, 26.68], [-4.12, -4.12, 27.33], [-2.03, -2.06, 27.37], [-4.08, -2.06, 28.07], [-4.04, -2.06, 30.01], [-2.08, -4.19, 30.45], [-8.24, -10.31, 7.66], [-2.07, -0.01, 8.01], [-2.06, -0.0, 9.97], [-4.12, -0.0, 10.69], [-6.18, -10.31, 10.69], [-8.24, -10.31, 11.4], [-8.25, -10.31, 13.38], [-2.06, 0.0, 13.6], [-8.25, -10.31, 16.13], [-2.06, 0.0, 16.35], [-2.06, 0.0, 18.33], [-4.12, 0.0, 19.04], [-6.18, -10.31, 19.04], [-8.25, -10.31, 19.76], [-8.25, -10.31, 21.74], [-2.06, 0.0, 21.96], [-8.25, -10.31, 24.49], [-2.06, 0.0, 24.7], [-6.17, -12.37, 26.68], [-4.12, -0.0, 27.33], [-6.17, -10.29, 27.34], [-8.22, -10.3, 28.07], [-8.15, -10.28, 30.02], [-6.2, -12.29, 30.45], [-4.12, -10.31, 7.66], [-6.19, -0.01, 8.01], [-6.18, -0.0, 9.97], [-8.25, -0.0, 10.69], [-10.31, -10.31, 10.69], [-4.12, -10.31, 11.4], [-4.12, -10.31, 13.38], [-6.18, 0.0, 13.6], [-4.12, -10.31, 16.13], [-6.18, 0.0, 16.35], [-6.18, 0.0, 18.33], [0.0, 0.0, 19.04], [-10.31, -10.31, 19.04], [-4.12, -10.31, 19.76], [-4.12, -10.31, 21.74], [-6.18, 0.0, 21.96], [-4.12, -10.31, 24.49], [-6.18, 0.0, 24.7], [-6.2, -0.0, 26.69], [-4.13, -12.36, 27.48], [-10.33, -10.31, 27.44], [-4.16, -10.29, 28.16], [-4.26, -10.16, 30.16], [-6.11, 0.02, 30.13], [-5.74, -11.96, 42.66], [-8.45, -11.96, 41.63], [-2.95, -2.06, 40.74], [-5.69, -11.96, 39.85], [-8.43, -11.96, 38.8], [-2.93, -2.06, 37.86], [-5.71, -11.89, 36.87], [-8.38, -11.96, 36.05], [-2.68, -2.06, 34.86], [-5.49, -11.98, 34.05], [-8.26, -12.08, 33.33], [-4.26, -2.06, 32.05], [-5.74, -2.06, 42.66], [-8.45, -2.07, 41.63], [-7.07, -4.54, 40.74], [-5.69, -2.07, 39.85], [-8.43, -2.06, 38.8], [-7.06, -4.54, 37.86], [-5.59, -2.06, 36.9], [-8.4, -2.05, 36.02], [-7.08, -4.52, 35.17], [-5.81, -2.05, 34.2], [-8.14, -2.05, 32.57], [-6.75, -4.69, 32.69], [-5.74, -7.01, 42.66], [-8.45, -7.01, 41.63], [-7.07, -9.49, 40.74], [-5.69, -7.01, 39.85], [-8.43, -7.01, 38.8], [-7.06, -9.49, 37.86], [-5.67, -7.07, 36.84], [-8.48, -7.04, 35.9], [-7.1, -9.37, 34.72], [-5.88, -7.05, 34.08], [-8.43, -6.79, 32.57], [-8.4, -9.82, 32.05], [-1.62, -4.54, 42.66], [-4.33, -4.54, 41.63], [-2.95, -7.01, 40.74], [-1.57, -4.54, 39.85], [-4.31, -4.54, 38.8], [-2.93, -7.01, 37.86], [-1.59, -4.6, 36.87], [-4.26, -4.53, 36.05], [-2.97, -7.11, 34.7], [-9.62, -4.5, 34.04], [-4.15, -4.41, 33.32], [-4.29, -6.67, 32.05], [-9.87, -9.48, 42.66], [-4.33, -9.49, 41.63], [-11.2, -11.96, 40.74], [-9.81, -9.49, 39.85], [-4.31, -9.49, 38.8], [-11.18, -11.96, 37.86], [-9.8, -9.42, 36.84], [-4.36, -9.44, 35.89], [-11.19, -11.96, 35.17], [-10.0, -9.43, 34.08], [-4.32, -9.69, 32.58], [-10.86, -11.75, 32.69]], "largest_force_eV_per_A": 0.05}, "notes_on_the_results": {"warnings": ["The slab of BaHfN₂ carries a field, by which its levels are put 0.22 eV lower at the interface than in its middle. The values are less sure for that.", "The joined cell has rearranged, moving an atom of Rh in HoRh by 1.4 Å, and another search could end elsewhere."]}, "run_times": ["structure search with the learned potential PET-MAD and D3 (204 atoms): 470 s on 16 vCPUs (AMD EPYC).", "r²SCAN+rVV10 potentials and edges of a bulk crystal in our DFT code (8 atoms): 6 s on 16 vCPUs (AMD EPYC).", "HSE06 band edges of a bulk crystal in our DFT code (8 atoms): 8 s on 16 vCPUs (Intel Xeon).", "r²SCAN+rVV10 relaxation of a slab in our DFT code (204 atoms): 5,049 s on 16 vCPUs (Intel Xeon).", "r²SCAN+rVV10 single point of a slab in our DFT code, 2 runs (204 atoms): 7,860 to 16,631 s each on 60 vCPUs (Intel Xeon).", "r²SCAN+rVV10 relaxation of a slab in our DFT code, 3 runs (60 to 144 atoms): 65 to 447 s each on 16 vCPUs (Intel Xeon).", "r²SCAN+rVV10 single point of a slab in our DFT code, 3 runs (60 to 144 atoms): 79 to 416 s each on 16 vCPUs (Intel Xeon).", "r²SCAN+rVV10 relaxation of a slab in our DFT code (204 atoms): 18,244 s on 16 vCPUs (Intel Xeon)."]}